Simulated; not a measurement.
{"material": "amorphous Ge₂₉Si₁₀S₄₀.₃Se₂₀.₇", "family": "chalcogenide glasses", "design": {"Ge": 29, "As": 0, "Sb": 0, "Si": 10, "Ga": 0, "chalcogens": {"S": 66, "Se": 34}}, "nominal_atomic_percent": {"Ge": 29, "Si": 10, "S": 40.26, "Se": 20.74}, "method": "One small cell of this glass, which a learned potential quenched from the melt. r²SCAN-D3 in the DFT code relaxed the atoms without spin, in a cell whose volume the potential had set, and HSE06 was run on the result. A gap lies between a cell's highest filled and lowest empty levels at Γ. The gap without tail states leaves about four orbitals per hundred atoms out of each band. The formation energy is from the elements' crystals, with no correction. The quench is many orders of magnitude faster than any real melt's, and the glass has no hydrogen or pores, so a deposited film may be denser or lighter. This composition may crystallise or unmix when it is really melted. In tests r²SCAN-D3 lowered the potential's resting cells by 20 to 75 meV/atom, so the potential's structures are approximate.", "check_against_measurements": "None of these values has been checked against measurements.", "atoms_in_the_cell": {"Ge": 23, "S": 32, "Se": 16, "Si": 8}, "shows_crystalline_order": false, "formation_energy_ev_per_atom": -0.326, "r2scan_gap_ev": 1.199, "r2scan_gap_without_tail_states_ev": 1.834, "hse06_gap_ev": 1.655, "hse06_gap_without_tail_states_ev": 2.372, "relaxation": {"converged": true, "steps": 16, "energy_change_ev": -1.913, "largest_force_left_ev_per_angstrom": 0.048}, "structure_from_the_learned_potential": {"cubic_cell_side_angstrom": 12.962, "positions_angstrom": {"Ge": [[0.803, 1.617, 7.323], [3.705, 2.443, 3.676], [9.259, 0.159, 7.939], [1.413, 7.291, 11.718], [6.148, 3.479, 10.283], [3.33, 2.799, 8.392], [9.499, 6.565, 10.993], [11.059, 0.198, 1.877], [2.929, 8.552, 1.9], [9.105, 8.815, 3.464], [6.439, 11.443, 7.821], [8.324, 11.567, 11.273], [10.892, 6.202, 7.716], [10.858, 3.44, 0.269], [5.852, 0.086, 4.305], [0.775, 4.982, 0.241], [8.265, 5.737, 2.003], [0.094, 2.336, 3.518], [2.693, 11.205, 0.165], [10.882, 2.86, 6.714], [3.72, 6.112, 9.007], [3.52, 10.295, 6.2], [4.823, 5.875, 3.569]], "S": [[4.937, 4.855, 11.786], [6.187, 9.253, 8.277], [9.709, 7.926, 6.886], [8.091, 4.419, 3.849], [9.243, 9.918, 9.882], [1.557, 11.477, 5.565], [5.17, 4.363, 8.25], [4.98, 3.736, 2.222], [7.263, 12.864, 9.396], [7.307, 8.208, 4.652], [12.203, 4.192, 11.643], [12.715, 6.848, 8.888], [2.616, 6.122, 6.912], [2.093, 4.35, 9.804], [10.913, 11.005, 0.882], [10.657, 10.145, 4.364], [10.548, 1.289, 12.841], [7.897, 10.012, 2.001], [2.204, 3.103, 0.156], [10.035, 7.051, 2.472], [12.124, 2.736, 8.531], [9.603, 5.118, 9.13], [3.223, 8.762, 12.655], [1.866, 3.396, 4.466], [4.453, 12.236, 7.226], [4.521, 9.736, 2.993], [11.73, 10.48, 7.651], [6.413, 10.282, 11.578], [7.239, 7.055, 10.567], [7.349, 1.179, 2.808], [0.813, 11.348, 11.831], [5.402, 2.452, 5.242]], "Se": [[0.546, 0.652, 1.976], [2.17, 9.38, 8.381], [0.173, 7.923, 5.39], [0.916, 12.73, 8.932], [1.253, 10.254, 2.281], [11.355, 4.95, 5.746], [8.124, 11.711, 6.205], [12.334, 8.165, 12.723], [4.246, 1.697, 10.469], [3.656, 0.252, 3.013], [11.882, 4.152, 2.38], [8.695, 4.548, 12.898], [11.851, 1.14, 5.287], [2.571, 6.387, 2.642], [8.612, 2.374, 7.034], [6.142, 6.866, 1.481]], "Si": [[6.584, 2.988, 3.489], [7.313, 9.095, 10.097], [6.382, 8.767, 2.796], [0.808, 11.044, 7.459], [11.301, 9.079, 6.096], [12.821, 10.288, 0.413], [3.308, 3.597, 11.413], [1.137, 7.51, 7.405]]}}, "structure_relaxed_by_dft": {"cubic_cell_side_angstrom": 12.962, "positions_angstrom": {"Ge": [[0.591, 2.136, 7.425], [3.829, 1.982, 3.505], [9.307, 0.263, 7.978], [1.554, 6.939, 11.761], [6.155, 4.062, 10.439], [3.734, 2.8, 8.248], [9.251, 7.19, 11.109], [10.926, 0.034, 1.777], [2.853, 8.213, 1.909], [9.106, 8.83, 3.381], [6.506, 11.419, 7.87], [8.167, 11.486, 11.5], [10.816, 6.577, 7.715], [10.895, 3.344, 0.338], [6.221, 12.707, 4.07], [0.867, 4.742, 0.178], [8.303, 5.565, 2.264], [0.195, 2.103, 3.519], [2.99, 10.86, 0.14], [10.618, 3.164, 6.853], [3.401, 6.095, 9.147], [3.624, 10.473, 6.228], [4.803, 5.644, 3.642]], "S": [[4.484, 4.956, 11.905], [6.119, 9.223, 8.286], [9.783, 8.343, 6.784], [7.939, 4.437, 4.182], [9.008, 9.581, 10.191], [1.785, 11.795, 5.49], [5.2, 4.747, 8.332], [5.073, 3.549, 2.292], [7.398, 12.741, 9.475], [7.334, 8.269, 4.639], [11.91, 4.616, 11.838], [12.657, 7.263, 8.815], [2.611, 6.373, 6.909], [2.058, 4.023, 9.616], [11.046, 10.914, 0.602], [10.662, 10.24, 4.048], [10.84, 1.281, 12.689], [7.846, 9.842, 1.801], [1.93, 2.702, 12.873], [10.013, 6.966, 2.519], [11.699, 2.797, 8.701], [9.329, 5.846, 9.105], [3.341, 8.244, 12.698], [2.089, 3.019, 4.391], [4.561, 12.309, 7.341], [4.457, 9.402, 3.031], [11.764, 11.0, 7.287], [6.055, 10.441, 11.6], [6.847, 7.088, 10.984], [7.697, 1.12, 2.751], [1.134, 11.228, 11.818], [5.513, 1.978, 5.142]], "Se": [[0.466, 0.302, 2.139], [2.104, 9.686, 8.3], [0.212, 8.195, 5.27], [0.984, 0.138, 8.884], [1.337, 10.07, 2.157], [11.237, 5.184, 5.83], [8.165, 11.742, 6.246], [12.457, 7.988, 12.569], [4.591, 1.791, 10.486], [3.968, 12.931, 2.527], [12.254, 4.057, 2.291], [8.577, 4.119, 0.443], [11.754, 1.449, 5.367], [2.465, 6.125, 2.829], [8.416, 2.474, 7.051], [6.165, 6.626, 1.595]], "Si": [[6.752, 2.782, 3.525], [6.919, 9.057, 10.257], [6.392, 8.628, 2.763], [0.886, 11.488, 7.345], [11.37, 9.422, 5.919], [12.927, 10.1, 0.193], [3.214, 3.385, 11.35], [1.121, 7.784, 7.312]]}}, "run_times": ["a learned potential's quench at 0.5 K/ps in LAMMPS, 4 melts to a run, 4 runs (400 atoms): 6,481 to 8,647 s each on 4 vCPUs (AMD EPYC).", "a learned potential's quench of 6 small cells in LAMMPS (80 atoms): 284 s on 4 vCPUs (AMD EPYC).", "r²SCAN-D3 relaxation, 6 runs (79 to 82 atoms): 70 to 282 s each on 16 vCPUs (AMD EPYC).", "r²SCAN-D3 single point, 6 runs (79 to 82 atoms): 8 to 25 s each on 16 vCPUs (AMD EPYC, Intel Xeon).", "HSE06 single point, 6 runs (79 to 82 atoms): 19 to 33 s each on 16 vCPUs (AMD EPYC)."]}